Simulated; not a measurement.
{"material": "P6₃/mmc BN(0001) on F-43m ZnS(110)", "family": "junctions of semiconductors and insulators", "design": {"substrate": "ZnS", "film": "BN", "fit": 1}, "method": "One abrupt interface between two stoichiometric slabs in vacuum, at 0 K, with the film strained to the substrate. Indices are on the axes of each space group's standard setting. Each crystal was relaxed beforehand in r²SCAN+rVV10 in VASP. The learned potential PET-MAD ranked its faces and endings, and with D3 chose the arrangement, and but for magnetic metals and some other magnets set the film's thinning and inner displacements and each slab's far face, which DFT holds as they are. r²SCAN+rVV10 in our DFT code (PAW, 480 eV, dipole correction) relaxed up to 6 Å on each side of the interface, and the same atoms of each slab alone, for up to three pairs of endings. The values are those of the pair with the highest work of separation less the cost of its two cuts, which is the potential's less what the bare slabs gain in DFT. Band edges are those of the unstrained bulk crystals in HSE06, plus any spin–orbit shift from r²SCAN in VASP, lined up by the atoms' potentials in each slab's middle, and followed to the interface along any field there.", "check_against_measurements": {"summary": "The valence offsets were compared with published measurements on 103 pairs, whatever face was measured, and the conduction offsets on 40, many of them derived from measured gaps. They were 0.91 and 0.93 eV off (root mean square). Half of the valence offsets were within 0.38 eV, but 19 missed by over 1 eV, and the worst by 3.9 eV. Sorted afterwards, those with a face that is said to be made neutral by a partly filled plane, or with a warning of a field, did no better than predicting no change, and those with a gap of over 6 eV were about 1.2 eV off. The work and the dipole are unchecked. About a fifth of the library was added after this comparison: most of its magnets, ordered alloys and semimetals, every crystal of over 24 atoms, and those with Pr, Nd or a noble gas.", "properties": {"valence offset": {"bar": "missed, with a mean error in a change of 0.92 eV, against a bar of 0.35 and 1.76 for predicting no change", "least_change_taken_as_resolved": "0.95 eV"}, "conduction offset": {"bar": "missed, with a mean error in a change of 0.70 eV, against a bar of 0.35 and 1.42 for predicting no change", "least_change_taken_as_resolved": "0.95 eV"}}}, "known_limit": "Our DFT code often warns that a k-mesh, which is shifted off Γ, lacks the crystal's symmetry. For 107 bulk crystals with that warning, the HSE06 gaps were within 0.1 eV of VASP's. Its effect on the slabs is untested.", "warnings": ["Nothing tests how far the two crystals would react in time, or whether this interface could be grown. Other faces, endings or oxygen contents can give very different values."], "substrate": {"formula": "ZnS", "space_group": "F-43m", "lattice_lengths_A": [5.37, 5.37, 5.37], "face": "(110)", "cells_in_the_ending": 1, "outer_planes_before_relaxing": "ZnS, ZnS at 1.9 Å", "on_the_relaxed_bare_face": "each element's outermost atom lies at a depth of 0.0 Å for S and 0.6 Å for Zn", "hse06_gap_eV": 3.4, "r2scan_rvv10_gap_without_spin_orbit_coupling_eV": 2.7, "spin_orbit_coupling_included": true, "bare_ionisation_energy_eV": 6.79, "bare_electron_affinity_eV": 3.39}, "film": {"formula": "BN", "space_group": "P6_3/mmc", "lattice_lengths_A": [2.502, 2.502, 6.471], "face": "(0001)", "cells_in_the_ending": 1, "outer_planes_before_relaxing": "BN, BN at 3.2 Å", "on_the_relaxed_bare_face": "each element's outermost atom lies at a depth of 0.0 Å for B and 0.0 Å for N", "note": "The lattice lengths are the unstrained crystal's, and the bare levels the strained film's.", "hse06_gap_eV": 5.52, "r2scan_rvv10_gap_without_spin_orbit_coupling_eV": 4.72, "spin_orbit_coupling_included": false, "bare_ionisation_energy_eV": 6.64, "bare_electron_affinity_eV": 1.12}, "fit": "15 cells of BN(0001) on 4 of ZnS(110), with [11-20] along [1-10], in 81.6 Å² and 260 atoms; the film is strained by +1.2% and −0.9% in the plane and +0.4% along its normal", "values": {"valence_offset_eV": -0.06, "conduction_offset_eV": 2.06, "work_of_separation_J_per_m2": 0.26, "shortest_distance_across_A": 3.3, "interface_dipole_eV": -0.21, "alignment": "between types I and II, as the two valence edges are nearly level"}, "standard_errors": {}, "definitions": {"valence_offset_eV": "The film's valence edge less the substrate's.", "conduction_offset_eV": "The film's conduction edge less the substrate's.", "work_of_separation_J_per_m2": "The energy to part the interface into two relaxed slabs, with the film still strained.", "shortest_distance_across_A": "The shortest distance between an atom of the substrate and one of the film.", "interface_dipole_eV": "How far joining raises the film's levels against the substrate's, from where a common vacuum level puts them."}, "search": ["the learned potential PET-MAD, with D3's dispersion, relaxed 32 placings, and has a work of separation of 0.26 J/m² for this one", "ZnS ends, before relaxing and in one cell of its face, in ZnS, ZnS at 1.9 Å", "BN ends, before relaxing and in one cell of its face, in BN, BN at 3.2 Å"], "other_endings": [], "bonding": "shortest distance across 3.30 Å (B–S, the film's atom first); contacts within 1.17 times their covalent radii and 0.7 Å of both atoms' shortest: none", "structure": {"cell_A": [[-7.595, 0.0, 0.0], [-3.798, -10.741, 0.0], [0.0, 0.0, 50.4]], "symbols": "Zn S Zn S Zn S Zn S Zn S Zn S Zn S Zn S Zn S Zn S Zn S Zn S Zn S Zn S Zn S Zn S Zn S Zn S Zn S Zn S Zn S Zn S Zn S Zn S Zn S Zn S Zn S Zn S Zn S Zn S Zn S Zn S Zn S Zn S Zn S Zn S Zn S Zn S Zn S Zn S B N B N B N B N B N B N B N B N B N B N B N B N B N B N B N B N B N B N B N B N B N B N B N B N B N B N B N B N B N B N B N B N B N B N B N B N B N B N B N B N B N B N B N B N B N B N B N B N B N B N B N B N B N B N B N B N B N B N B N B N B N B N B N B N B N B N B N B N B N B N B N B N B N B N B N B N B N B N B N B N B N B N B N B N B N B N B N B N B N B N", "substrate_atoms": 80, "positions_from_the_learned_potential_A": [[-5.7, -2.3, 7.16], [-3.8, -1.25, 6.6], [-7.59, -5.37, 8.54], [-5.7, -4.03, 8.64], [-5.7, -2.67, 10.55], [-7.59, -1.32, 10.5], [-3.8, -0.0, 12.42], [-5.7, -4.03, 12.42], [-5.7, -2.69, 14.32], [-3.8, -1.34, 14.32], [-7.6, -5.37, 16.21], [-5.7, -4.03, 16.21], [-5.7, -2.69, 18.11], [-7.6, -1.34, 18.11], [-7.59, -5.36, 19.98], [-5.69, -4.01, 20.03], [-5.69, -2.69, 21.98], [-7.59, -1.34, 21.9], [-7.59, -5.0, 23.35], [-5.69, -3.95, 23.92], [-1.9, -2.3, 7.16], [-7.6, -1.25, 6.6], [-3.8, -5.37, 8.54], [-1.9, -4.03, 8.64], [-1.9, -2.67, 10.55], [-3.8, -1.32, 10.5], [-0.0, -0.0, 12.42], [-1.9, -4.03, 12.42], [-1.9, -2.69, 14.32], [-7.6, -1.34, 14.32], [-3.8, -5.37, 16.21], [-1.9, -4.03, 16.21], [-1.9, -2.69, 18.11], [-3.8, -1.34, 18.11], [-3.79, -5.36, 19.98], [-1.9, -4.01, 20.03], [-1.89, -2.69, 21.98], [-3.79, -1.35, 21.89], [-3.79, -4.99, 23.36], [-1.89, -3.95, 23.92], [-5.7, -7.67, 7.16], [-3.8, -6.62, 6.6], [-3.8, -0.0, 8.54], [-5.7, -9.4, 8.64], [-5.7, -8.05, 10.55], [-7.59, -6.69, 10.5], [-3.8, -5.37, 12.42], [-5.7, -9.4, 12.42], [-5.7, -8.06, 14.32], [-3.8, -6.71, 14.32], [-3.8, 0.0, 16.21], [-5.7, -9.4, 16.21], [-5.7, -8.06, 18.11], [-7.6, -6.71, 18.11], [-7.59, -10.73, 19.98], [-5.69, -9.38, 20.03], [-5.69, -8.07, 21.99], [-7.59, -6.73, 21.89], [-7.59, -10.37, 23.36], [-5.69, -9.32, 23.93], [-9.5, -7.67, 7.16], [-7.6, -6.62, 6.6], [-7.59, -0.0, 8.54], [-9.49, -9.4, 8.64], [-9.49, -8.05, 10.55], [-3.8, -6.69, 10.5], [-7.6, -5.37, 12.42], [-9.49, -9.4, 12.42], [-9.49, -8.06, 14.32], [-7.6, -6.71, 14.32], [0.0, 0.0, 16.21], [-9.49, -9.4, 16.21], [-9.49, -8.06, 18.11], [-3.8, -6.71, 18.11], [-11.39, -10.73, 19.99], [-9.49, -9.38, 20.03], [-9.49, -8.07, 21.99], [-3.79, -6.72, 21.89], [-3.79, -10.37, 23.38], [-9.48, -9.32, 23.93], [-3.74, -1.38, 43.8], [-2.47, -0.67, 43.8], [-2.47, -0.65, 40.44], [-3.74, -1.36, 40.44], [-3.75, -1.37, 37.09], [-2.48, -0.66, 37.09], [-2.48, -0.66, 33.84], [-3.74, -1.37, 33.84], [-3.76, -1.37, 30.48], [-2.49, -0.66, 30.48], [-2.48, -0.63, 27.16], [-3.75, -1.34, 27.15], [-5.0, -3.52, 43.8], [-3.74, -2.81, 43.8], [-3.74, -2.8, 40.44], [-5.0, -3.51, 40.44], [-5.01, -3.52, 37.09], [-3.75, -2.81, 37.09], [-3.74, -2.81, 33.84], [-5.01, -3.52, 33.84], [-5.02, -3.52, 30.47], [-3.76, -2.81, 30.48], [-3.75, -2.78, 27.17], [-5.02, -3.49, 27.19], [-6.27, -5.67, 43.8], [-5.0, -4.96, 43.8], [-5.0, -4.95, 40.44], [-6.27, -5.66, 40.44], [-6.28, -5.66, 37.09], [-5.01, -4.95, 37.09], [-5.01, -4.96, 33.84], [-6.28, -5.67, 33.84], [-6.29, -5.67, 30.47], [-5.02, -4.96, 30.47], [-5.02, -4.93, 27.15], [-6.28, -5.64, 27.13], [-7.53, -7.82, 43.8], [-6.27, -7.11, 43.8], [-6.27, -7.1, 40.44], [-7.54, -7.81, 40.44], [-7.54, -7.81, 37.09], [-6.28, -7.1, 37.09], [-6.28, -7.1, 33.84], [-7.54, -7.81, 33.84], [-7.55, -7.82, 30.47], [-6.29, -7.11, 30.48], [-6.28, -7.08, 27.14], [-7.55, -7.79, 27.15], [-8.8, -9.97, 43.8], [-7.53, -9.26, 43.8], [-7.54, -9.25, 40.44], [-8.8, -9.96, 40.44], [-8.81, -9.96, 37.09], [-7.54, -9.25, 37.09], [-7.54, -9.25, 33.84], [-8.81, -9.96, 33.84], [-8.82, -9.97, 30.47], [-7.55, -9.25, 30.48], [-7.55, -9.23, 27.18], [-8.81, -9.94, 27.19], [-1.2, -1.38, 43.8], [-7.53, -0.67, 43.8], [-7.54, -0.65, 40.44], [-1.21, -1.36, 40.44], [-1.22, -1.37, 37.09], [-7.54, -0.66, 37.09], [-7.54, -0.66, 33.84], [-1.21, -1.37, 33.84], [-1.23, -1.37, 30.47], [-7.55, -0.66, 30.48], [-7.55, -0.63, 27.14], [-1.22, -1.34, 27.14], [-2.47, -3.52, 43.8], [-1.2, -2.81, 43.8], [-1.21, -2.8, 40.44], [-2.47, -3.51, 40.44], [-2.48, -3.52, 37.09], [-1.22, -2.81, 37.09], [-1.21, -2.81, 33.84], [-2.48, -3.52, 33.84], [-2.49, -3.52, 30.47], [-1.23, -2.81, 30.47], [-1.22, -2.78, 27.15], [-2.49, -3.49, 27.19], [-3.74, -5.67, 43.8], [-2.47, -4.96, 43.8], [-2.47, -4.95, 40.44], [-3.74, -5.66, 40.44], [-3.75, -5.66, 37.09], [-2.48, -4.95, 37.09], [-2.48, -4.96, 33.84], [-3.74, -5.67, 33.84], [-3.76, -5.67, 30.47], [-2.49, -4.96, 30.47], [-2.49, -4.93, 27.15], [-3.75, -5.64, 27.12], [-5.0, -7.82, 43.8], [-3.74, -7.11, 43.8], [-3.74, -7.1, 40.44], [-5.0, -7.81, 40.44], [-5.01, -7.81, 37.09], [-3.75, -7.1, 37.09], [-3.74, -7.1, 33.84], [-5.01, -7.81, 33.84], [-5.02, -7.82, 30.47], [-3.76, -7.11, 30.47], [-3.75, -7.08, 27.14], [-5.02, -7.79, 27.16], [-6.27, -9.97, 43.8], [-5.0, -9.26, 43.8], [-5.0, -9.25, 40.44], [-6.27, -9.96, 40.44], [-6.28, -9.96, 37.09], [-5.01, -9.25, 37.09], [-5.01, -9.25, 33.84], [-6.28, -9.96, 33.84], [-6.29, -9.97, 30.47], [-5.02, -9.25, 30.47], [-5.02, -9.23, 27.16], [-6.28, -9.94, 27.19], [-6.27, -1.38, 43.8], [-5.0, -0.67, 43.8], [-5.0, -0.65, 40.44], [-6.27, -1.36, 40.44], [-6.28, -1.37, 37.09], [-5.01, -0.66, 37.09], [-5.01, -0.66, 33.84], [-6.28, -1.37, 33.84], [-6.29, -1.37, 30.47], [-5.02, -0.66, 30.48], [-5.02, -0.63, 27.16], [-6.28, -1.34, 27.14], [-7.53, -3.52, 43.8], [-6.27, -2.81, 43.8], [-6.27, -2.8, 40.44], [-7.54, -3.51, 40.44], [-7.54, -3.52, 37.09], [-6.28, -2.81, 37.09], [-6.28, -2.81, 33.84], [-7.54, -3.52, 33.84], [-7.55, -3.52, 30.47], [-6.29, -2.81, 30.48], [-6.28, -2.78, 27.15], [-7.55, -3.49, 27.15], [-8.8, -5.67, 43.8], [-7.53, -4.96, 43.8], [-7.54, -4.95, 40.44], [-8.8, -5.66, 40.44], [-8.81, -5.66, 37.09], [-7.54, -4.95, 37.09], [-7.54, -4.96, 33.84], [-8.81, -5.67, 33.84], [-8.82, -5.67, 30.47], [-7.55, -4.96, 30.47], [-7.55, -4.93, 27.14], [-8.82, -5.64, 27.13], [-10.07, -7.82, 43.8], [-8.8, -7.11, 43.8], [-8.8, -7.1, 40.44], [-10.07, -7.81, 40.44], [-10.08, -7.81, 37.09], [-8.81, -7.1, 37.09], [-8.81, -7.1, 33.84], [-10.07, -7.81, 33.84], [-10.09, -7.82, 30.47], [-8.82, -7.11, 30.47], [-8.82, -7.08, 27.14], [-10.08, -7.79, 27.16], [-3.74, -9.97, 43.8], [-10.07, -9.26, 43.8], [-10.07, -9.25, 40.44], [-3.74, -9.96, 40.44], [-3.75, -9.96, 37.09], [-10.08, -9.25, 37.09], [-10.07, -9.25, 33.84], [-3.74, -9.96, 33.84], [-3.76, -9.97, 30.47], [-10.09, -9.26, 30.47], [-10.08, -9.22, 27.16], [-3.75, -9.94, 27.15]], "relaxed_positions_A": [[-5.7, -2.3, 7.16], [-3.8, -1.25, 6.6], [-7.59, -5.37, 8.54], [-5.7, -4.03, 8.64], [-5.7, -2.67, 10.55], [-7.59, -1.32, 10.5], [-3.8, 0.0, 12.42], [-5.7, -4.03, 12.42], [-5.7, -2.69, 14.32], [-3.8, -1.34, 14.32], [-7.6, -5.37, 16.21], [-5.7, -4.03, 16.21], [-5.7, -2.69, 18.11], [-7.6, -1.34, 18.11], [-7.59, -5.36, 19.99], [-5.69, -4.01, 20.03], [-5.69, -2.69, 21.98], [-7.59, -1.34, 21.9], [-7.59, -5.01, 23.38], [-5.7, -3.93, 23.92], [-1.9, -2.3, 7.16], [-7.6, -1.25, 6.6], [-3.8, -5.37, 8.54], [-1.9, -4.03, 8.64], [-1.9, -2.67, 10.55], [-3.8, -1.32, 10.5], [0.0, 0.0, 12.42], [-1.9, -4.03, 12.42], [-1.9, -2.69, 14.32], [-7.6, -1.34, 14.32], [-3.8, -5.37, 16.21], [-1.9, -4.03, 16.21], [-1.9, -2.69, 18.11], [-3.8, -1.34, 18.11], [-3.8, -5.36, 19.99], [-1.9, -4.01, 20.02], [-1.89, -2.69, 21.98], [-3.79, -1.35, 21.89], [-3.79, -5.0, 23.4], [-1.89, -3.93, 23.92], [-5.7, -7.67, 7.16], [-3.8, -6.62, 6.6], [-3.8, -0.0, 8.54], [-5.7, -9.4, 8.64], [-5.7, -8.05, 10.55], [-7.59, -6.69, 10.5], [-3.8, -5.37, 12.42], [-5.7, -9.4, 12.42], [-5.7, -8.06, 14.32], [-3.8, -6.71, 14.32], [-3.8, 0.0, 16.21], [-5.7, -9.4, 16.21], [-5.7, -8.06, 18.11], [-7.6, -6.71, 18.11], [-7.59, -10.73, 19.99], [-5.69, -9.38, 20.03], [-5.69, -8.06, 21.98], [-7.59, -6.72, 21.89], [-7.59, -10.38, 23.39], [-5.69, -9.3, 23.93], [-9.5, -7.67, 7.16], [-7.6, -6.62, 6.6], [-7.59, -0.0, 8.54], [-9.49, -9.4, 8.64], [-9.49, -8.05, 10.55], [-3.8, -6.69, 10.5], [-7.6, -5.37, 12.42], [-9.49, -9.4, 12.42], [-9.49, -8.06, 14.32], [-7.6, -6.71, 14.32], [0.0, 0.0, 16.21], [-9.49, -9.4, 16.21], [-9.49, -8.06, 18.11], [-3.8, -6.71, 18.11], [-11.39, -10.73, 19.99], [-9.49, -9.38, 20.03], [-9.49, -8.06, 21.98], [-3.79, -6.71, 21.9], [-3.79, -10.38, 23.4], [-9.49, -9.3, 23.92], [-3.75, -1.36, 43.65], [-2.48, -0.65, 43.65], [-2.48, -0.64, 40.29], [-3.75, -1.35, 40.29], [-3.76, -1.35, 36.94], [-2.49, -0.64, 36.94], [-2.49, -0.64, 33.69], [-3.75, -1.35, 33.69], [-3.75, -1.38, 30.47], [-2.49, -0.66, 30.47], [-2.49, -0.63, 27.18], [-3.75, -1.35, 27.16], [-5.01, -3.51, 43.65], [-3.75, -2.8, 43.65], [-3.75, -2.79, 40.29], [-5.01, -3.5, 40.29], [-5.02, -3.5, 36.94], [-3.76, -2.79, 36.94], [-3.75, -2.79, 33.69], [-5.02, -3.5, 33.69], [-5.02, -3.52, 30.46], [-3.75, -2.81, 30.47], [-3.75, -2.78, 27.2], [-5.02, -3.49, 27.21], [-6.28, -5.66, 43.65], [-5.01, -4.95, 43.65], [-5.01, -4.94, 40.29], [-6.28, -5.65, 40.29], [-6.29, -5.65, 36.94], [-5.02, -4.94, 36.94], [-5.02, -4.94, 33.69], [-6.29, -5.65, 33.69], [-6.29, -5.67, 30.46], [-5.02, -4.96, 30.46], [-5.02, -4.93, 27.17], [-6.28, -5.64, 27.15], [-7.54, -7.81, 43.65], [-6.28, -7.1, 43.65], [-6.28, -7.08, 40.29], [-7.55, -7.79, 40.29], [-7.55, -7.8, 36.94], [-6.29, -7.09, 36.94], [-6.29, -7.09, 33.69], [-7.55, -7.8, 33.69], [-7.55, -7.82, 30.46], [-6.29, -7.11, 30.46], [-6.28, -7.08, 27.16], [-7.55, -7.79, 27.16], [-8.81, -9.95, 43.65], [-7.54, -9.24, 43.65], [-7.55, -9.23, 40.29], [-8.81, -9.94, 40.29], [-8.82, -9.95, 36.94], [-7.55, -9.24, 36.94], [-7.55, -9.24, 33.69], [-8.82, -9.95, 33.69], [-8.82, -9.97, 30.47], [-7.55, -9.26, 30.47], [-7.55, -9.23, 27.19], [-8.82, -9.94, 27.2], [-1.21, -1.36, 43.65], [-7.54, -0.65, 43.65], [-7.55, -0.64, 40.29], [-1.22, -1.35, 40.29], [-1.23, -1.35, 36.94], [-7.55, -0.64, 36.94], [-7.55, -0.64, 33.69], [-1.22, -1.35, 33.69], [-1.22, -1.38, 30.47], [-7.55, -0.66, 30.46], [-7.55, -0.64, 27.16], [-1.22, -1.35, 27.15], [-2.48, -3.51, 43.65], [-1.21, -2.8, 43.65], [-1.22, -2.79, 40.29], [-2.48, -3.5, 40.29], [-2.49, -3.5, 36.94], [-1.23, -2.79, 36.94], [-1.22, -2.79, 33.69], [-2.49, -3.5, 33.69], [-2.49, -3.52, 30.46], [-1.22, -2.81, 30.47], [-1.22, -2.78, 27.17], [-2.49, -3.49, 27.21], [-3.75, -5.66, 43.65], [-2.48, -4.95, 43.65], [-2.48, -4.94, 40.29], [-3.75, -5.65, 40.29], [-3.76, -5.65, 36.94], [-2.49, -4.94, 36.94], [-2.49, -4.94, 33.69], [-3.75, -5.65, 33.69], [-3.75, -5.67, 30.46], [-2.49, -4.96, 30.46], [-2.49, -4.93, 27.17], [-3.75, -5.64, 27.13], [-5.01, -7.81, 43.65], [-3.75, -7.1, 43.65], [-3.75, -7.08, 40.29], [-5.01, -7.79, 40.29], [-5.02, -7.8, 36.94], [-3.76, -7.09, 36.94], [-3.75, -7.09, 33.69], [-5.02, -7.8, 33.69], [-5.02, -7.82, 30.46], [-3.75, -7.11, 30.46], [-3.75, -7.08, 27.16], [-5.02, -7.79, 27.17], [-6.28, -9.95, 43.65], [-5.01, -9.24, 43.65], [-5.01, -9.23, 40.29], [-6.28, -9.94, 40.29], [-6.29, -9.95, 36.94], [-5.02, -9.24, 36.94], [-5.02, -9.24, 33.69], [-6.29, -9.95, 33.69], [-6.29, -9.97, 30.47], [-5.02, -9.26, 30.47], [-5.02, -9.23, 27.17], [-6.28, -9.94, 27.2], [-6.28, -1.36, 43.65], [-5.01, -0.65, 43.65], [-5.01, -0.64, 40.29], [-6.28, -1.35, 40.29], [-6.29, -1.35, 36.94], [-5.02, -0.64, 36.94], [-5.02, -0.64, 33.69], [-6.29, -1.35, 33.69], [-6.29, -1.38, 30.47], [-5.02, -0.66, 30.47], [-5.02, -0.63, 27.18], [-6.28, -1.34, 27.15], [-7.54, -3.51, 43.65], [-6.28, -2.8, 43.65], [-6.28, -2.79, 40.29], [-7.55, -3.5, 40.29], [-7.55, -3.5, 36.94], [-6.29, -2.79, 36.94], [-6.29, -2.79, 33.69], [-7.55, -3.5, 33.69], [-7.55, -3.52, 30.46], [-6.29, -2.81, 30.47], [-6.28, -2.78, 27.17], [-7.55, -3.49, 27.17], [-8.81, -5.66, 43.65], [-7.54, -4.95, 43.65], [-7.55, -4.94, 40.29], [-8.81, -5.65, 40.29], [-8.82, -5.65, 36.94], [-7.55, -4.94, 36.94], [-7.55, -4.94, 33.69], [-8.82, -5.65, 33.69], [-8.82, -5.67, 30.46], [-7.55, -4.96, 30.46], [-7.55, -4.93, 27.16], [-8.82, -5.64, 27.15], [-10.08, -7.81, 43.65], [-8.81, -7.1, 43.65], [-8.81, -7.08, 40.29], [-10.08, -7.79, 40.29], [-10.09, -7.8, 36.94], [-8.82, -7.09, 36.94], [-8.82, -7.09, 33.69], [-10.08, -7.8, 33.69], [-10.08, -7.82, 30.46], [-8.82, -7.11, 30.46], [-8.82, -7.08, 27.16], [-10.08, -7.79, 27.17], [-3.75, -9.95, 43.65], [-10.08, -9.24, 43.65], [-10.08, -9.23, 40.29], [-3.75, -9.94, 40.29], [-3.76, -9.95, 36.94], [-10.09, -9.24, 36.94], [-10.08, -9.24, 33.69], [-3.75, -9.95, 33.69], [-3.75, -9.97, 30.47], [-10.08, -9.26, 30.47], [-10.08, -9.23, 27.17], [-3.75, -9.94, 27.16]], "largest_force_eV_per_A": 0.029}, "run_times": ["structure search with the learned potential PET-MAD and D3 (260 atoms): 1,102 s on 16 vCPUs (Intel Xeon).", "r²SCAN+rVV10 potentials and edges of a bulk crystal in our DFT code, 2 runs (2 to 4 atoms): 3 to 4 s each on 16 vCPUs (AMD EPYC).", "HSE06 band edges of a bulk crystal in our DFT code, 2 runs (2 to 4 atoms): 4 to 9 s each on 16 vCPUs (AMD EPYC, Intel Xeon).", "r²SCAN+rVV10 relaxation of a slab in our DFT code, 3 runs (80 to 260 atoms): 32 to 177 s each on 16 vCPUs (AMD EPYC).", "r²SCAN+rVV10 single point of a slab in our DFT code, 3 runs (80 to 260 atoms): 34 to 190 s each on 16 vCPUs (AMD EPYC)."]}